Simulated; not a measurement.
{"reaction": "In(CH3)3 + Cl → In(CH2)(CH3)2 + HCl", "what": "Abstraction in the gas: Cl takes H from C.", "about": "One reaction of two uncharged molecules in the gas. The first is a precursor for atomic layer or chemical vapour deposition, a fragment of one or the product of its earlier exchanges, and the other a co-reactant, etchant, by-product or radical that it may meet. Such reactions run where doses overlap, and are only analogues of those on a surface. The reaction was listed by rule, so the same pair may react faster in another way, and its molecules may never have been made. Each is taken as a monomer, though some, such as BH3 and many of Al's, dimerise. Formulas show which atoms are joined, and no multiple bonds.", "method": {"program": "PySCF 2.15.1, in Gaussian basis sets with density fitting. Elements beyond Kr have scalar-relativistic core potentials, and lighter ones no relativity.", "search": "The learned potential OrbMol-v2 searched each molecule's shapes, conformers and spins. It sought the path from random guesses with the bonds half made, and by drawing the free molecules together, and followed each saddle down on both sides. Isomers of one complex are taken to interconvert freely.", "structures": "The lowest few forms of each molecule and the lowest path's saddles were relaxed in ωB97X-D3(BJ), in def2-TZVP with def2-SVP on C and H. So were that path's intermediates, and the reactants' complex and the deepest one where the potential binds them by over 34 kJ/mol, in one whole spin. That functional also gave the harmonic vibrations (by finite differences), the dipoles, the Mayer bond orders and the Hirshfeld charges, whose free atoms are spherical, spin-restricted Hartree–Fock ones.", "energies": "Single points on those structures in def2-TZVPD, with no counterpoise correction. ωB97M-V is the main method, and each molecule has the spin that is lowest in it. Open shells are unrestricted, and so is a singlet saddle, pair's complex or molecule with a partly filled d shell, where ωB97X-D3(BJ) finds that lower. Those states were tested for stability only in that functional, from which the others start. The d⁰ molecules of Cr, Ru and Os were tested too, unless a doubt says otherwise, but are taken as open shells only where all four functionals prefer that by 8 kJ/mol or more, since exact exchange favours it. Other singlet molecules are restricted and untested. r²SCAN has no exact exchange, and usually puts barriers too low. Spin–orbit coupling is left out, but for the levels of free O, OH and halogen atoms, which are from separate first-order PBE0 runs in our DFT code.", "CCSD(T)": "On restricted Hartree–Fock orbitals with a frozen core, in def2-TZVPP, plus MP2's change on going to def2-QZVPP. It isn't extrapolated to a complete basis. Transition metals' outer s and p shells, and the d shells of Ga to Br and In to I, are correlated in these valence bases with no counterpoise correction, which overbinds their saddles and complexes (by up to 26 kJ/mol, or 39%, in a few tests in MP2).", "thermal_terms": "Ideal gases at 1 bar, of rigid rotors with unscaled harmonic vibrations, each in one conformer. The entropy of modes under about 100 cm⁻¹ is damped by Grimme's formula. All the methods share these terms.", "rates": "Transition-state theory from the free reactants over each saddle, with Eckart's tunnelling. That is in series with their meeting, as hard spheres 5 Å across, and with the products' parting, by detailed balance with such a meeting (or for a single product, with its falling apart at kT/h). They're forward rates, in the limit of high pressure, with any complex in a steady state. An error of 10 kJ/mol changes one eightfold at 300 °C. The shared entropies' error can be tenfold too, and isn't in the spread."}, "known_errors": ["Against measurements on small molecules, ωB97M-V missed three of our five marks. Its reaction enthalpies are off by 7 kJ/mol on average (8%) in 27 cases with no transition metal, which passed, and by 20 (24%) in 14 with one, which missed. Its 16 rates of abstraction are off threefold on average, which passed. Its 12 other rates are off twentyfold, and their changes between like cases by 106%, which missed. The worst are its only two of transition metals: Ti(NMe2)4 with NH3 is ten million times too slow, for no known reason, and Fe(CO)4 with H2, which changes spin, 20,000 times too fast. Its 20 activation energies are off by 7 kJ/mol (42%), which missed. In that order CCSD(T), which lacks that Ti case, is off by 6%, 16%, elevenfold, eightfold and 21%. Four more cases have no calculated rate. Nearly all the rates are of silanes and germanes, and none is of Mo, W, Ru, Rh or Ir, nor of an exchange between centres, a silylation, an addition to an oxo or a transfer of O.", "In 47 random cases with a rate, most of them small, a separate search from other random starts gave one over ten times higher in 1 (2%), by 300,000 times, and over ten times lower in 2.", "DFT refines only the potential's lowest saddle for a stage, unless that fails. "], "molecules": {"In(CH3)3": {"spin": "singlet", "reacting_bonds": ["C–H 1.10 Å, order 0.95"], "charges_e": ["In +0.60", "C -0.31"], "dipole_D": 0.01, "symmetry_number": 6}, "Cl": {"spin": "doublet", "dipole_D": 0.0, "symmetry_number": 1}, "In(CH2)(CH3)2": {"spin": "doublet", "charges_e": ["In +0.58"], "dipole_D": 0.05, "symmetry_number": 2}, "HCl": {"spin": "singlet", "reacting_bonds": ["Cl–H 1.28 Å, order 0.99"], "charges_e": ["Cl -0.13"], "dipole_D": 1.26, "symmetry_number": 1}}, "reaction_enthalpy_at_298_K_kJ_mol": {"ωB97M-V": -12.4, "PW6B95-D3(BJ)": -11.0, "PBE0-D3(BJ)": -15.7, "r²SCAN-D4": -26.5, "CCSD(T)": -10.2, "range": "16.3 kJ/mol, 108% of their mean size", "signs": "agree"}, "of_which_zero_point_kJ_mol": -15.5, "reaction_entropy_at_298_K_J_mol_K": 27.3, "ωB97M-V_reaction_free_energy_at_1_bar_kJ_mol": {"100 °C": -22.9, "200 °C": -26.4, "300 °C": -29.9, "400 °C": -33.5}, "paths": [{"whole_spin": "doublet", "tries": 312, "path": "The lowest found. A lower one may exist.", "stages": [{"saddle_between": "the reactants' complex and the products' complex, by descents in DFT", "imaginary_mode_cm-1": "43i", "enthalpy_over_the_free_reactants_at_298_K_kJ_mol": {"ωB97M-V": -31.9, "PW6B95-D3(BJ)": -33.2, "PBE0-D3(BJ)": -43.4, "r²SCAN-D4": -59.1, "CCSD(T)": -30.9, "range": "28.2 kJ/mol, 71% of their mean size", "signs": "agree"}, "of_which_zero_point_kJ_mol": -12.1, "entropy_at_298_K_J_mol_K": -123.5, "parting": ["C–H 1.81 Å, order 0.18"], "forming": ["Cl–H 1.35 Å, order 0.79"], "other_bonds_between_the_two": ["In–Cl 2.99 Å, order 0.22"], "charge_on_the_first_reactants_atoms_e": 0.1, "spin_on_them": 0.89, "structure_Å": "In 0.00 0.00 0.00; C -1.64 -1.38 -0.01; H -2.48 -0.95 0.56; H -1.98 -1.60 -1.03; H -1.34 -2.32 0.47; C 0.38 0.95 1.93; H -0.17 0.71 2.85; H -0.72 2.10 1.07; H 1.28 1.56 2.14; C 1.44 0.44 -1.52; H 2.36 -0.14 -1.35; H 1.06 0.20 -2.52; H 1.70 1.51 -1.48; Cl -1.49 2.59 0.08"}], "lowest_complexes_found": [{"what": "the reactants' complex", "enthalpy_over_the_free_reactants_at_298_K_kJ_mol": {"ωB97M-V": -179.0, "PW6B95-D3(BJ)": -182.7, "PBE0-D3(BJ)": -186.0, "r²SCAN-D4": -206.6, "range": "27.6 kJ/mol, 15% of their mean size", "signs": "agree"}, "entropy_at_298_K_J_mol_K": -99.4, "parting": ["C–H 1.09 Å, order 0.96"], "forming": ["Cl–H 3.37 Å, order 0.00"], "other_bonds_between_the_two": ["In–Cl 2.37 Å, order 0.90"], "charge_on_the_first_reactants_atoms_e": 0.35, "spin_on_them": 0.98}]}], "rates": {"°C": [100, 200, 300, 400], "log10_rate_constant_cm3_per_molecule_and_s": {"ωB97M-V": [-9.4, -9.6, -9.8, -10.0], "PW6B95-D3(BJ)": [-9.4, -9.5, -9.7, -9.9], "PBE0-D3(BJ)": [-9.4, -9.4, -9.4, -9.5], "r²SCAN-D4": [-9.4, -9.3, -9.3, -9.3], "CCSD(T)": [-9.4, -9.6, -9.9, -10.1], "range": [0.0, 0.3, 0.6, 0.8]}, "ωB97M-V_log10_chance_per_collision": [0.0, -0.2, -0.5, -0.7], "ωB97M-V_limited_at_300_°C_by": "a saddle", "ωB97M-V_tunnelling_factor_at_the_highest_saddle": [1.0, 1.0, 1.0, 1.0]}, "doubts": ["Some of these results are doubtful; see the notes after them."], "notes_on_the_results": {"doubts": ["Its highest saddle lies below the free reactants in electronic energy, where transition-state theory overstates the rate. No barrier was sought on the way into the complex before it.", "At 100 °C and 1 bar a complex's free energy in ωB97M-V is 119 kJ/mol under both the free reactants' and the products'. So once collisions have cooled it the pair can be held there, and the products may come far more slowly than this rate, which counts only free reactants."]}, "run_times": ["search over shapes, conformers and spins, with the learned potential OrbMol-v2, 3 runs (2 to 13 atoms): 10 to 28 s each on 4 vCPUs (AMD EPYC).", "ωB97X-D3(BJ) relaxations and vibrations, and single points in four functionals, in PySCF, 4 runs (1 to 13 atoms): 4 to 633 s each on 4 vCPUs (AMD EPYC).", "search for a reaction's path, with the learned potential OrbMol-v2, 2 runs (14 atoms): 300 to 554 s each on 16 vCPUs (AMD EPYC).", "ωB97X-D3(BJ) saddle search and vibrations, and single points in four functionals, in PySCF (14 atoms): 1,287 s on 8 vCPUs (AMD EPYC).", "ωB97X-D3(BJ) relaxation of a complex, its vibrations, and single points in four functionals, in PySCF (14 atoms): 346 s on 8 vCPUs (AMD EPYC).", "CCSD(T) in a triple-zeta basis, and MP2 in that and a quadruple-zeta one, in PySCF, 2 runs (12 to 14 atoms): 2,367 to 4,428 s each on 16 vCPUs (AMD EPYC).", "CCSD(T) in a triple-zeta basis, and MP2 in that and a quadruple-zeta one, in PySCF (13 atoms): 517 s on 8 vCPUs (AMD EPYC).", "CCSD(T) in a triple-zeta basis, and MP2 in that and a quadruple-zeta one, in PySCF, 2 runs (1 to 2 atoms): 4 s each on 4 vCPUs (AMD EPYC)."]}